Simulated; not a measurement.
{"material": "I4₁/amd Sn(100) on Pm-3m RbGeI₃(110)", "family": "metals on semiconductors and insulators", "design": {"substrate": "RbGeI3", "film": "Sn", "fit": 1}, "method": "One abrupt interface between two stoichiometric slabs in vacuum, at 0 K, with the film strained to the substrate. Indices are on the axes of each space group's standard setting. Each crystal was relaxed beforehand in r²SCAN+rVV10 in VASP. The learned potential PET-MAD ranked its faces and endings, and with D3 chose the arrangement, and but for magnetic metals and some other magnets set the film's thinning and inner displacements and each slab's far face, which DFT holds as they are. r²SCAN+rVV10 in our DFT code (PAW, 480 eV, dipole correction) relaxed up to 6 Å on each side of the interface, and the same atoms of each slab alone, for up to three pairs of endings. The values are those of the pair with the highest work of separation less the cost of its two cuts, which is the potential's less what the bare slabs gain in DFT. Band edges are those of the unstrained bulk crystals in HSE06, plus any spin–orbit shift from r²SCAN in VASP, lined up by the atoms' potentials in each slab's middle, and followed to the interface along any field there.", "check_against_measurements": {"summary": "The barriers were compared with published measurements on 249 pairs, whatever face was measured and with a pair's two barriers related by its measured gap, and were 0.45 eV off for electrons and 0.53 for holes (root mean square), with the largest misses on wide gaps. Their differences between two substrates under one metal beat predicting none, though for electrons only narrowly without the gaps of over 5 eV, but those between two metals on one substrate didn't: they were 0.44 eV off against 0.38, though 70% of those measured at 0.2 eV or more had the right sign. The works were compared with those of 62 pairs, mostly from liquid drops on ceramics or glass and then raised by 28% (the median by which the solid metals' calculated surface energies exceed their liquids' measured surface tensions), and were 0.76 J/m² too high on average, most of all on nitrides, SiC and diamond, and their differences were worse than predicting none (1.04 against 0.54 J/m²). The dipole is unchecked. Where two metals' barriers were calculated to differ by 0.65 eV or more, the measured difference was typically a third of that, so a ranking of metals is the calculation's, and may not hold in real contacts. The 25 electron barriers that were calculated at 0.6 eV or less, with 1.5 eV or more for holes, were 0.5 eV too low on average. About a fifth of the library was added after this comparison: most of its magnets, ordered alloys and semimetals, every crystal of over 24 atoms, and those with Pr, Nd or a noble gas. Eleven electron barriers with those metals, seven of them Cr's, were then 0.77 eV off, or 0.43 without Cr on BN, which was 2.2 eV too low. Three more were stopped unfinished.", "properties": {"electron barrier": {"bar": "missed, with an error in a change of substrate of 0.63 eV, against a bar of 0.40 and 1.31 for predicting no change", "least_change_taken_as_resolved": "0.65 eV"}, "hole barrier": {"bar": "missed, with an error in a change of substrate of 0.80 eV, against a bar of 0.40 and 1.71 for predicting no change", "least_change_taken_as_resolved": "0.8 eV"}}, "failed": {"a barrier's change between two metals on one substrate": "an error of 0.44 eV, against a bar of 0.40 and 0.38 for predicting no change", "work of separation": "an error in a change of 1.04 J/m², against a bar of 0.45 and 0.54 for predicting no change"}}, "known_limit": "Against measurements of liquid metals on crystals with a gap, this method's works of separation did worse than predicting no change. They are those of ideal, clean faces, and can be many times the measured ones, above all on diamond, SiC and nitrides.", "warnings": ["Nothing tests how far the two crystals would react in time, or whether this interface could be grown. Other faces, endings or oxygen contents can give very different values."], "caution": "Some of these results are doubtful; see the notes after them.", "substrate": {"formula": "RbGeI3", "space_group": "Pm-3m", "lattice_lengths_A": [5.826, 5.826, 5.826], "face": "(110)", "cells_in_the_ending": 1, "outer_planes_before_relaxing": "I, RbGeI at 2.1 Å (the cut goes through a plane of I₂, and leaves it partly filled, with I)", "on_the_relaxed_bare_face": "each element's outermost atom lies at a depth of 0.0 Å for I, 1.4 Å for Ge and 2.1 Å for Rb", "hse06_gap_eV": 0.36, "r2scan_rvv10_gap_without_spin_orbit_coupling_eV": 0.33, "spin_orbit_coupling_included": true, "bare_ionisation_energy_eV": 4.82, "bare_electron_affinity_eV": 4.46}, "film": {"formula": "Sn", "space_group": "I4_1/amd", "lattice_lengths_A": [5.836, 5.836, 3.185], "face": "(100)", "cells_in_the_ending": 1, "outer_planes_before_relaxing": "Sn₂, Sn₂ at 2.9 Å", "note": "The lattice lengths are the unstrained crystal's, and the bare levels the strained film's.", "bare_work_function_eV": 4.09}, "fit": "5 cells of Sn(100) on 2 of RbGeI₃(110), with [010] along [001], in 96.0 Å² and 100 atoms; the film is strained by +3.5% and −0.2% in the plane and −2.1% along its normal", "values": {"electron_barrier_eV": 0.33, "hole_barrier_eV": 0.03, "work_of_separation_J_per_m2": 0.29, "shortest_distance_across_A": 2.86, "interface_dipole_eV": -0.7}, "standard_errors": {"electron_barrier_eV": 0.2, "hole_barrier_eV": 0.2, "interface_dipole_eV": 0.2}, "definitions": {"electron_barrier_eV": "The substrate's conduction edge less the Fermi level.", "hole_barrier_eV": "The Fermi level less the substrate's valence edge.", "work_of_separation_J_per_m2": "The energy to part the interface into two relaxed slabs, with the film still strained.", "shortest_distance_across_A": "The shortest distance between an atom of the substrate and one of the film.", "interface_dipole_eV": "How far joining raises the film's levels against the substrate's, from where a common vacuum level puts them.", "standard_errors": "Rough allowances for tied endings, a field in a slab, charge in r²SCAN's bands or a semimetal's gap on the k-mesh. They aren't statistical, and leave out the method's own error."}, "search": ["the learned potential PET-MAD, with D3's dispersion, relaxed 32 placings, and has a work of separation of 0.25 J/m² for this one", "RbGeI₃ ends, before relaxing and in one cell of its face, in I, RbGeI at 2.1 Å (the cut goes through a plane of I₂, and leaves it partly filled, with I)", "Sn ends, before relaxing and in one cell of its face, in Sn₂, Sn₂ at 2.9 Å"], "other_endings": [], "bonding": "shortest distance across 2.86 Å (Sn–Ge, the film's atom first); contacts within 1.17 times their covalent radii and 0.7 Å of both atoms' shortest: Sn–Ge 1.0 per nm² at 2.86 Å", "structure": {"cell_A": [[5.826, 0.0, 0.0], [0.0, 16.478, 0.0], [0.0, 0.0, 48.0]], "symbols": "I Rb Ge I I I Rb Ge I I I Rb Ge I I I Rb Ge I I I Rb Ge I I I Rb Ge I I I Rb Ge I I I Rb Ge I I I Rb Ge I I I Rb Ge I I I Rb Ge I I I Rb Ge I I Sn Sn Sn Sn Sn Sn Sn Sn Sn Sn Sn Sn Sn Sn Sn Sn Sn Sn Sn Sn Sn Sn Sn Sn Sn Sn Sn Sn Sn Sn Sn Sn Sn Sn Sn Sn Sn Sn Sn Sn", "substrate_atoms": 60, "positions_from_the_learned_potential_A": [[2.94, 2.89, 6.57], [0.01, 4.06, 8.65], [2.96, 0.57, 7.98], [5.8, 0.08, 8.02], [2.91, 5.96, 10.13], [2.92, 1.71, 10.51], [0.0, 0.0, 12.35], [2.91, 4.12, 12.35], [0.0, 4.12, 12.35], [2.91, 2.06, 14.41], [2.91, 6.18, 14.41], [0.0, 4.12, 16.47], [2.91, 0.0, 16.47], [0.0, 0.0, 16.47], [2.91, 6.18, 18.53], [2.91, 2.06, 18.53], [0.0, 0.0, 20.59], [2.91, 4.12, 20.59], [0.0, 4.12, 20.59], [2.91, 2.06, 22.65], [2.91, 6.18, 22.65], [0.0, 4.12, 24.71], [2.91, 0.0, 24.71], [0.0, 0.0, 24.71], [2.92, 5.97, 26.56], [2.93, 1.88, 26.96], [0.03, 0.11, 28.44], [3.03, 4.49, 29.71], [5.8, 4.16, 29.33], [3.0, 7.2, 30.35], [2.94, 11.13, 6.57], [0.01, 12.3, 8.65], [2.96, 8.81, 7.98], [5.8, 8.32, 8.02], [2.91, 14.2, 10.13], [2.92, 9.95, 10.51], [0.0, 8.24, 12.35], [2.91, 12.36, 12.35], [0.0, 12.36, 12.35], [2.91, 10.3, 14.41], [2.91, 14.42, 14.41], [0.0, 12.36, 16.47], [2.91, 8.24, 16.47], [0.0, 8.24, 16.47], [2.91, 14.42, 18.53], [2.91, 10.3, 18.53], [0.0, 8.24, 20.59], [2.91, 12.36, 20.59], [0.0, 12.36, 20.59], [2.91, 10.3, 22.65], [2.91, 14.42, 22.65], [0.0, 12.36, 24.71], [2.91, 8.24, 24.71], [0.0, 8.24, 24.71], [2.88, 14.0, 26.6], [2.99, 10.13, 27.14], [0.08, 7.99, 28.26], [2.88, 12.58, 28.96], [0.16, 12.27, 29.43], [2.98, 15.2, 30.34], [3.02, 2.01, 41.43], [0.11, 14.89, 41.41], [0.1, 16.44, 38.76], [3.02, 0.45, 38.78], [3.02, 1.67, 35.99], [0.11, 15.18, 35.82], [0.11, 0.13, 33.14], [3.03, 0.78, 33.15], [3.02, 5.3, 41.43], [0.11, 1.71, 41.41], [0.1, 3.26, 38.76], [3.02, 3.75, 38.78], [3.02, 4.67, 35.94], [0.11, 1.91, 35.79], [0.12, 3.61, 33.27], [3.03, 3.64, 32.45], [3.02, 8.6, 41.43], [0.11, 5.0, 41.41], [0.1, 6.55, 38.76], [3.02, 7.04, 38.78], [3.02, 8.48, 35.97], [0.11, 5.35, 35.87], [0.1, 6.8, 33.14], [3.02, 6.52, 33.58], [3.02, 11.9, 41.43], [0.11, 8.3, 41.41], [0.1, 9.85, 38.76], [3.02, 10.34, 38.78], [3.02, 11.61, 35.93], [0.11, 8.5, 35.86], [0.11, 9.84, 33.16], [3.02, 10.23, 33.19], [3.02, 15.19, 41.43], [0.11, 11.59, 41.41], [0.1, 13.14, 38.76], [3.02, 13.63, 38.78], [3.02, 14.82, 35.88], [0.11, 11.93, 35.67], [0.11, 13.6, 33.06], [3.02, 13.22, 33.21]], "relaxed_positions_A": [[2.94, 2.89, 6.57], [0.01, 4.06, 8.65], [2.96, 0.57, 7.98], [5.8, 0.08, 8.02], [2.91, 5.96, 10.13], [2.92, 1.71, 10.51], [0.0, 0.0, 12.35], [2.91, 4.12, 12.35], [0.0, 4.12, 12.35], [2.91, 2.06, 14.41], [2.91, 6.18, 14.41], [0.0, 4.12, 16.47], [2.91, 0.0, 16.47], [0.0, 0.0, 16.47], [2.91, 6.18, 18.53], [2.91, 2.06, 18.53], [0.0, 0.0, 20.59], [2.91, 4.12, 20.59], [0.0, 4.12, 20.59], [2.91, 2.06, 22.65], [2.91, 6.18, 22.65], [0.0, 4.12, 24.71], [2.91, 0.0, 24.71], [0.0, 0.0, 24.71], [2.92, 5.95, 26.55], [2.92, 1.86, 26.94], [0.02, 0.07, 28.43], [3.0, 4.39, 29.98], [5.79, 4.04, 29.58], [2.99, 7.13, 30.28], [2.94, 11.13, 6.57], [0.01, 12.3, 8.65], [2.96, 8.81, 7.98], [5.8, 8.32, 8.02], [2.91, 14.2, 10.13], [2.92, 9.95, 10.51], [0.0, 8.24, 12.35], [2.91, 12.36, 12.35], [0.0, 12.36, 12.35], [2.91, 10.3, 14.41], [2.91, 14.42, 14.41], [0.0, 12.36, 16.47], [2.91, 8.24, 16.47], [0.0, 8.24, 16.47], [2.91, 14.42, 18.53], [2.91, 10.3, 18.53], [0.0, 8.24, 20.59], [2.91, 12.36, 20.59], [0.0, 12.36, 20.59], [2.91, 10.3, 22.65], [2.91, 14.42, 22.65], [0.0, 12.36, 24.71], [2.91, 8.24, 24.71], [0.0, 8.24, 24.71], [2.91, 14.0, 26.59], [2.96, 10.09, 27.12], [0.06, 7.9, 28.24], [2.89, 12.59, 28.94], [0.08, 12.3, 29.27], [2.96, 15.17, 30.34], [3.01, 2.01, 41.4], [0.1, 14.89, 41.38], [0.1, 16.44, 38.73], [3.01, 0.45, 38.75], [3.01, 1.85, 36.01], [0.1, 15.13, 35.85], [0.09, 0.11, 33.08], [3.01, 0.78, 33.17], [3.01, 5.31, 41.4], [0.1, 1.71, 41.38], [0.1, 3.26, 38.73], [3.01, 3.75, 38.75], [3.01, 4.84, 35.82], [0.1, 1.77, 35.69], [0.11, 3.78, 33.38], [3.02, 3.73, 32.76], [3.01, 8.6, 41.4], [0.1, 5.0, 41.38], [0.1, 6.56, 38.73], [3.01, 7.04, 38.75], [3.01, 8.63, 36.03], [0.1, 5.47, 35.87], [0.1, 6.87, 33.08], [3.01, 6.9, 33.55], [3.01, 11.9, 41.4], [0.1, 8.3, 41.38], [0.1, 9.85, 38.73], [3.01, 10.34, 38.75], [3.01, 11.73, 35.88], [0.1, 8.55, 35.74], [0.1, 9.9, 33.03], [3.01, 10.15, 33.17], [3.01, 15.19, 41.4], [0.1, 11.6, 41.38], [0.1, 13.15, 38.73], [3.01, 13.64, 38.75], [3.01, 14.97, 35.36], [0.1, 11.9, 35.55], [0.09, 13.62, 33.03], [3.01, 13.11, 32.98]], "largest_force_eV_per_A": 0.026}, "notes_on_the_results": {"warnings": ["RbGeI₃'s bare levels, and so the dipole, are those of its partly filled plane, and may be far from a real surface's. So may the line-up, where the crystals hardly bond.", "The Fermi level has reached r²SCAN's own valence band, whose carriers hold it back, so the barriers are less sure. The edges are read just behind the relaxed atoms.", "In the joined cell, through much of the slab of Sn, some distances between neighbours have changed by about 0.4 Å beyond any strain, so it may no longer have the structure that is named."]}, "run_times": ["structure search with the learned potential PET-MAD and D3 (100 atoms): 150 s on 16 vCPUs (Intel Xeon).", "r²SCAN+rVV10 potentials and edges of a bulk crystal in our DFT code (5 atoms): 12 s on 16 vCPUs (Intel Xeon).", "HSE06 band edges of a bulk crystal in our DFT code (5 atoms): 18 s on 16 vCPUs (AMD EPYC).", "r²SCAN+rVV10 relaxation of a slab in our DFT code, 3 runs (40 to 100 atoms): 128 to 745 s each on 16 vCPUs (Intel Xeon).", "r²SCAN+rVV10 single point of a slab in our DFT code, 3 runs (40 to 100 atoms): 68 to 235 s each on 16 vCPUs (Intel Xeon)."]}